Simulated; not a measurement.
{"formula": "La5As2O10Br", "space_group": "C2/m", "property": "Bader charges", "method": {"name": "r²SCAN, with Bader's analysis of the density", "program": "our DFT code", "known_error": "In our tests on over 100 crystals, our DFT code's and VASP's mean charges of an element differed by 0.01 e in the median, and by about 0.3 e at most, in perchlorates, where our DFT code's match a calculation with all the electrons."}, "notes": ["A Bader charge is not an oxidation state: in a salt it's usually smaller, and in an alloy it also counts how the atoms share the space.", "Our own script averages the atoms' charges, and gives any maximum of the density on a bond between two like atoms of a non-metal or metalloid to those atoms.", "The remaining notes are on the crystal's structure and ground state.", "The gap in r²SCAN is typically 20 to 30% too narrow, by our tests."], "values": {"mean_charges_e": {"La": 2.16, "As": 1.7, "O": -1.34, "Br": -0.77}, "mean_basin_volumes_Å3": {"La": 19.1, "As": 15.4, "O": 14.7, "Br": 33.2}}, "structure": {"cell": {"a": 12.78, "b": 5.786, "c": 9.343, "beta": 117.5}, "sites": [["La", "2a", 0, 0, 0], ["La", "4i", 0.25, 0, 0.8683], ["La", "4i", 0.4971, 0, 0.7072], ["As", "4i", 0.2187, 0, 0.3849], ["O", "4i", 0.3557, 0, 0.3829], ["O", "8j", 0.1197, 0.2548, 0.9166], ["O", "8j", 0.1435, 0.2313, 0.2471], ["Br", "2c", 0, 0, 0.5]], "relaxed_in": "r²SCAN", "starting_structure": "a guess, made by putting other elements into another crystal's structure, and relaxing or resizing it with learned potentials"}, "ground_state": {"method": "r²SCAN", "program": "our DFT code", "energy_above_hull_meV_per_atom": 0, "magnetic_order": "none"}, "run_times": {"this_property": ["Our DFT code, r²SCAN single point with Bader charges (18 atoms, 162 k-points): 9 s on 16 vCPUs (AMD EPYC)."]}}